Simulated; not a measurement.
{"property": "segregation of a dopant, solute or vacancy to a planar fault", "host": "InSb", "host_structure": "zinc-blende", "fault": "intrinsic stacking fault on (1 1 1)", "guest": "Bi on a site of Sb, neutral", "series": ["Guests on sites of Sb at the intrinsic stacking fault on (1 1 1) in zinc-blende InSb"], "definition": "A segregation energy is that of the cell with the guest at a site, less that with it at the reference, 8.1 Å from the fault's middle. A negative one means that the fault binds the guest. The record is for this charge alone, which needn't be the stable one.", "method": "r²SCAN in VASP 6.6.1, with plane waves and PAW, in a fixed periodic cell of 120 sites, in which the faults lie 19 Å apart and the guest 16.1 Å from its images. The learned potential PET-MAD, which knows no charge, relaxed 20 starts, with the guest or its neighbours pushed off each site. r²SCAN relaxed every atom, from each ideal site, shaken and without symmetry. It took the PAW files Sb_GW, In and Bi_d, and our own optimiser moved the atoms. Any Bader charges are critic2's, on VASP's grid, and any moments are within the PAW spheres. The plane waves had a cutoff of 350 eV, with Gaussian smearing of 0.01 eV, and energies are taken to zero width. The k-mesh was 2×2×1, shifted off Γ. Each final structure was run with and without spin, unless it had closed shells and a gap of over 0.4 eV, and the lower state kept. HSE06 and PBEsol repeated the main sites as single points on r²SCAN's structures, at 350 and 350 eV. The structures were scaled by 0.996 for PBEsol, which brings the pure host to that functional's own volume. HSE06 began from r²SCAN's spin, at the one k-point (¼, ¼, ¼) and with a coarser grid for the orbitals, and its energies add r²SCAN's change from those to its own mesh and grid. There is no spin–orbit coupling, and no vibration or temperature. Neighbours are listed out to 3.47 Å, or to 1.22 times the nearest one's distance if that is more. The clean fault's and the perfect crystal's values are from smaller cells, with their own meshes and cutoffs.", "known_errors": "No segregation energy has been checked against a measurement. Wider or longer cells moved ten guests' energies by 0.003 eV (3%) on average, and at most by 0.019. A search with about three times the starts, and harder shakes, changed one of 32 cases drawn at random by over 0.01 eV: an interstitial H, by 0.08. None of those guests had a lone pair. Any checks and tests that are quoted were made in another program, our DFT code, on like cells. On 33 cases in semiconductors, the two programs' segregation energies differed on average by 0.005 eV (2%) in r²SCAN and 0.004 (2%) in HSE06, and at most by 0.04 of 1.5 eV.", "segregation_energy_on_the_site_nearest_the_fault's_middle_eV": {"r2SCAN": -0.003, "HSE06": -0.003, "PBEsol": -0.002}, "agreement": "Every method is within 0.01 of zero.", "lowest_site_near_the_fault": {"height_ang": 3.33, "segregation_energy_eV": {"r2SCAN": -0.006, "HSE06": -0.006, "PBEsol": -0.005}}, "sites": [{"height_ang": -0.48, "segregation_energy_eV": {"r2SCAN": -0.003, "HSE06": -0.003, "PBEsol": -0.002}, "r2SCAN": {"without_the_guest": {"stacking": "hexagonal", "neighbours_ang": "3 In at 2.844, 1 In at 2.855"}, "neighbours_ang": "3 In at 2.898, 1 In at 2.908", "move_off_the_site_ang": 0.01, "bader_charge_e": -0.4, "gap_on_a_mesh_that_misses_the_band_edges_eV": 1.22}}, {"height_ang": 3.33, "segregation_energy_eV": {"r2SCAN": -0.006, "HSE06": -0.006, "PBEsol": -0.005}, "r2SCAN": {"without_the_guest": {"stacking": "hexagonal", "neighbours_ang": "3 In at 2.843, 1 In at 2.854"}, "neighbours_ang": "3 In at 2.896, 1 In at 2.907", "move_off_the_site_ang": 0.0, "bader_charge_e": -0.4, "gap_on_a_mesh_that_misses_the_band_edges_eV": 1.22}}, {"height_ang": -4.28, "segregation_energy_eV": {"r2SCAN": -0.001}, "r2SCAN": {"without_the_guest": {"stacking": "cubic", "neighbours_ang": "4 In at 2.843"}, "neighbours_ang": "4 In at 2.897", "move_off_the_site_ang": 0.0, "bader_charge_e": -0.4, "gap_on_a_mesh_that_misses_the_band_edges_eV": 1.22}}, {"height_ang": 7.12, "segregation_energy_eV": {"r2SCAN": -0.003}, "r2SCAN": {"without_the_guest": {"stacking": "cubic", "neighbours_ang": "4 In at 2.842"}, "neighbours_ang": "4 In at 2.895", "move_off_the_site_ang": 0.0, "bader_charge_e": -0.4, "gap_on_a_mesh_that_misses_the_band_edges_eV": 1.23}}, {"height_ang": -8.07, "role": "the reference", "stands_at_eV": 0.0, "r2SCAN": {"without_the_guest": {"stacking": "cubic", "neighbours_ang": "4 In at 2.842"}, "neighbours_ang": "4 In at 2.894", "move_off_the_site_ang": 0.0, "bader_charge_e": -0.4, "gap_on_a_mesh_that_misses_the_band_edges_eV": 1.23}}], "change_in_the_fault's_energy_for_each_percent_of_those_sites_mJ_per_m2": {"about": "It's an estimate for dilute guests spread at random, with no segregation. One part sums the energies on the 3 atomic planes of Sb nearest the fault, and is uncertain by about 0.1, from the reference alone. The other is from the clean fault's energies in our DFT code under biaxial strains of ±2%, as each per cent changes the lattice by +0.026%, taken as alike along all axes.", "r2SCAN": 0.0, "its_parts": {"from_the_sites": -0.1, "from_the_lattice": 0.1}}, "relaxation_volume_at_the_reference_from_the_cell's_pressure_r2SCAN_ang3": 5.4, "clean_fault_r2SCAN": {"energy_mJ_per_m2": 34.8, "expansion_along_the_normal_ang": 0.02, "volume_for_each_site_ang3": 35.42}, "perfect_crystal_r2SCAN": {"space_group": "F-43m (216)", "unstrained_cell_to_which_the_indices_refer": {"a_ang": 6.566, "b_ang": 6.566, "c_ang": 6.566, "alpha": 90.0, "beta": 90.0, "gamma": 90.0}, "bulk_modulus_at_fixed_shape_and_sites_GPa": 43, "unstrained_gap_on_its_own_denser_mesh_eV": 0.0}, "structures_r2SCAN": {"about": "The atoms are those nearest the guest, in Å from it, with z along the fault's normal.", "cell_ang": [[13.928, -8.041, 0.0], [0.0, 16.083, 0.0], [0.0, 0.0, 18.974]], "at_a_height_of_-0.48_ang": ["Bi 0.000 0.000 0.000", "In 2.362 1.364 0.978", "In -0.002 -2.729 0.978", "In -2.365 1.362 0.978", "In -0.001 -0.001 -2.908", "Sb 2.328 4.034 0.009", "Sb 4.657 -0.001 0.008", "Sb -2.331 4.032 0.009", "Sb 2.327 -4.035 0.009", "Sb -2.331 -4.034 0.009", "Sb -4.659 -0.001 0.009", "Sb 2.330 1.346 -3.810", "Sb -0.002 -2.693 -3.810", "Sb -2.333 1.345 -3.810", "Sb 2.329 1.345 3.829", "Sb -0.001 -2.689 3.829", "Sb -2.329 1.344 3.829", "In 0.001 0.000 4.754"], "at_the_reference": ["Bi 0.000 0.000 0.000", "In 0.001 0.000 -2.893", "In -2.363 -1.364 0.965", "In 0.000 2.728 0.966", "In 2.363 -1.365 0.968", "Sb 2.332 1.345 -3.793", "Sb 0.001 -2.692 -3.793", "Sb -2.330 1.346 -3.795", "Sb 2.330 4.031 0.004", "Sb 4.657 0.001 0.004", "Sb -2.326 -4.034 0.003", "Sb 2.328 -4.034 0.003", "Sb -4.657 0.001 0.003", "Sb -2.329 4.032 0.003", "Sb -2.327 -1.344 3.804", "Sb 0.000 2.687 3.806", "Sb 2.327 -1.344 3.807"]}, "run_times": ["r²SCAN relaxation of the perfect crystal, in VASP (2 atoms): 174 s on 16 vCPUs (AMD EPYC).", "r²SCAN relaxation of a fault, with single points of it and of the perfect crystal, in VASP (10 atoms): 151 s on 32 vCPUs (Intel Xeon).", "a search of a guest's sites and forms on the learned potential PET-MAD (120 atoms): 43 s on 16 vCPUs (Intel Xeon).", "r²SCAN runs of the wide cell without a guest, in VASP, 2 runs (120 atoms): 450 to 1,441 s each on 32 vCPUs (AMD EPYC).", "r²SCAN relaxation and single point of a guest at one site, in VASP, 5 runs (120 atoms): 622 to 1,215 s each on 32 vCPUs (AMD EPYC, Intel Xeon).", "HSE06 single points on r²SCAN's structures, in VASP, 3 runs (120 atoms): 1,135 to 1,576 s each on 32 vCPUs (AMD EPYC, Intel Xeon).", "PBEsol search for the perfect crystal's volume, in VASP (2 atoms): 21 s on 16 vCPUs (Intel Xeon).", "PBEsol single points on r²SCAN's structures, in VASP, 3 runs (120 atoms): 181 to 403 s each on 32 vCPUs (AMD EPYC, Intel Xeon)."]}